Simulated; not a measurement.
{"material": "P-3m1 TiS₂(0001) on I4/m Ba₂CaWO₆(101)", "family": "junctions of semiconductors and insulators", "design": {"substrate": "Ba2CaWO6", "film": "TiS2", "fit": 1}, "method": "One abrupt interface between two stoichiometric slabs in vacuum, at 0 K, with the film strained to the substrate. Indices are on the axes of each space group's standard setting. Each crystal was relaxed beforehand in r²SCAN+rVV10 in VASP. The learned potential PET-MAD ranked its faces and endings, and with D3 chose the arrangement, and but for magnetic metals and some other magnets set the film's thinning and inner displacements and each slab's far face, which DFT holds as they are. r²SCAN+rVV10 in our DFT code (PAW, 480 eV, dipole correction) relaxed up to 6 Å on each side of the interface, and the same atoms of each slab alone, for up to three pairs of endings. The values are those of the pair with the highest work of separation less the cost of its two cuts, which is the potential's less what the bare slabs gain in DFT. Band edges are those of the unstrained bulk crystals in HSE06, plus any spin–orbit shift from r²SCAN in VASP, lined up by the atoms' potentials in each slab's middle, and followed to the interface along any field there.", "check_against_measurements": {"summary": "The valence offsets were compared with published measurements on 103 pairs, whatever face was measured, and the conduction offsets on 40, many of them derived from measured gaps. They were 0.91 and 0.93 eV off (root mean square). Half of the valence offsets were within 0.38 eV, but 19 missed by over 1 eV, and the worst by 3.9 eV. Sorted afterwards, those with a face that is said to be made neutral by a partly filled plane, or with a warning of a field, did no better than predicting no change, and those with a gap of over 6 eV were about 1.2 eV off. The work and the dipole are unchecked. About a fifth of the library was added after this comparison: most of its magnets, ordered alloys and semimetals, every crystal of over 24 atoms, and those with Pr, Nd or a noble gas.", "properties": {"valence offset": {"bar": "missed, with a mean error in a change of 0.92 eV, against a bar of 0.35 and 1.76 for predicting no change", "least_change_taken_as_resolved": "0.95 eV"}, "conduction offset": {"bar": "missed, with a mean error in a change of 0.70 eV, against a bar of 0.35 and 1.42 for predicting no change", "least_change_taken_as_resolved": "0.95 eV"}}}, "known_limit": "Our DFT code often warns that a k-mesh, which is shifted off Γ, lacks the crystal's symmetry. For 107 bulk crystals with that warning, the HSE06 gaps were within 0.1 eV of VASP's. Its effect on the slabs is untested.", "warnings": ["Nothing tests how far the two crystals would react in time, or whether this interface could be grown. Other faces, endings or oxygen contents can give very different values."], "caution": "Some of these results are doubtful; see the notes after them.", "substrate": {"formula": "Ba2CaWO6", "space_group": "I4/m", "lattice_lengths_A": [5.925, 5.925, 8.382], "face": "(101)", "cells_in_the_ending": 2, "outer_planes_before_relaxing": "Ca, Ba₂O₆ at 1.3 Å, W₂ at 2.4 Å", "on_the_relaxed_bare_face": "each element's outermost atom lies at a depth of 0.0 Å for Ca, 0.9 Å for O, 1.2 Å for Ba and 2.1 Å for W", "hse06_gap_eV": 4.25, "r2scan_rvv10_gap_without_spin_orbit_coupling_eV": 3.27, "spin_orbit_coupling_included": true, "bare_ionisation_energy_eV": 4.24, "bare_electron_affinity_eV": -0.0}, "film": {"formula": "TiS2", "space_group": "P-3m1", "lattice_lengths_A": [3.412, 3.412, 5.724], "face": "(0001)", "cells_in_the_ending": 1, "outer_planes_before_relaxing": "S, Ti at 1.4 Å, S at 2.8 Å", "on_the_relaxed_bare_face": "each element's outermost atom lies at a depth of 0.0 Å for S and 1.4 Å for Ti", "note": "The lattice lengths are the unstrained crystal's, and the bare levels the strained film's.", "hse06_gap_eV": 0.61, "r2scan_rvv10_gap_without_spin_orbit_coupling_eV": 0.12, "spin_orbit_coupling_included": false, "bare_ionisation_energy_eV": 6.3, "bare_electron_affinity_eV": 5.69}, "fit": "6 cells of TiS₂(0001) on 2 of Ba₂CaWO₆(101), with [1-100] along [1-1-1], in 60.8 Å² and 152 atoms; the film is strained by +0.3% and +0.2% in the plane and +0.0% along its normal", "values": {"valence_offset_eV": 0.43, "conduction_offset_eV": -3.2, "work_of_separation_J_per_m2": 0.59, "shortest_distance_across_A": 2.88, "interface_dipole_eV": 2.49, "alignment": "straddling (type I), with the lower conduction edge in TiS₂ and the higher valence edge in TiS₂"}, "standard_errors": {}, "definitions": {"valence_offset_eV": "The film's valence edge less the substrate's.", "conduction_offset_eV": "The film's conduction edge less the substrate's.", "work_of_separation_J_per_m2": "The energy to part the interface into two relaxed slabs, with the film still strained.", "shortest_distance_across_A": "The shortest distance between an atom of the substrate and one of the film.", "interface_dipole_eV": "How far joining raises the film's levels against the substrate's, from where a common vacuum level puts them."}, "search": ["the learned potential PET-MAD, with D3's dispersion, relaxed 32 placings, and has a work of separation of 0.91 J/m² for this one", "Ba₂CaWO₆(101) is made neutral by a partly filled outer plane, and ends, before relaxing and in 2 cells of its face, in Ca, Ba₂O₆ at 1.3 Å, W₂ at 2.4 Å", "TiS₂ ends, before relaxing and in one cell of its face, in S, Ti at 1.4 Å, S at 2.8 Å"], "other_endings": [], "bonding": "shortest distance across 2.88 Å (S–Ca, the film's atom first); contacts within 1.17 times their covalent radii and 0.7 Å of both atoms' shortest: S–Ca 4.9 per nm² at 2.88–2.89 Å, S–Ba 4.9 per nm² at 3.65–3.70 Å", "structure": {"cell_A": [[2.962, 5.132, 0.0], [-8.887, 5.132, 0.0], [0.0, 0.0, 56.0]], "symbols": "Ca Ba Ba O O O O O O W W O O O O O O Ba Ba Ca Ca Ba Ba O O O O O O W W O O O O O O Ba Ba Ca Ca Ba Ba O O O O O O W W O O O O O O Ba Ba Ca Ca Ba Ba O O O O O O W W O O O O O O Ba Ba Ca S Ti S S Ti S S Ti S S Ti S S Ti S S Ti S S Ti S S Ti S S Ti S S Ti S S Ti S S Ti S S Ti S S Ti S S Ti S S Ti S S Ti S S Ti S S Ti S S Ti S S Ti S S Ti S S Ti S S Ti S", "substrate_atoms": 80, "positions_from_the_learned_potential_A": [[-2.92, 1.75, 7.53], [-3.12, 5.25, 8.79], [-8.71, 5.05, 8.68], [-1.65, 7.59, 8.57], [1.18, 2.42, 8.61], [0.35, 5.07, 8.56], [-5.77, 4.98, 8.68], [-4.4, 7.85, 8.74], [-1.5, 3.02, 8.45], [-5.93, 3.43, 9.67], [0.03, 3.43, 9.61], [-4.45, 4.07, 10.81], [1.44, 4.05, 10.77], [-3.02, 6.99, 10.86], [-0.24, 1.87, 10.73], [-7.19, 4.33, 10.86], [-1.27, 4.37, 10.76], [-0.03, 6.85, 11.0], [-5.9, 6.84, 10.84], [-2.95, 5.13, 12.15], [-0.01, 0.01, 12.13], [-5.92, 3.43, 13.34], [0.0, 3.43, 13.34], [-4.61, 6.04, 13.41], [1.32, 6.04, 13.41], [-2.96, 3.28, 13.44], [-5.92, 8.42, 13.44], [-7.32, 6.09, 13.47], [-1.4, 6.09, 13.47], [-5.92, 6.85, 14.55], [-2.96, 1.71, 14.55], [-4.53, 7.61, 15.63], [-1.57, 2.48, 15.63], [-5.92, 5.28, 15.66], [0.0, 5.28, 15.66], [-7.24, 7.65, 15.69], [-4.28, 2.52, 15.69], [-2.96, 5.14, 15.76], [0.0, 0.0, 15.76], [-5.92, 3.42, 16.97], [0.0, 3.42, 16.97], [-5.92, 6.85, 18.18], [-2.96, 1.71, 18.18], [-4.61, 9.46, 18.25], [-1.64, 4.33, 18.25], [-2.96, 6.7, 18.28], [0.0, 1.57, 18.28], [1.57, 4.37, 18.31], [-4.36, 4.37, 18.31], [0.0, 0.0, 19.39], [-2.96, 5.13, 19.39], [-7.49, 5.9, 20.46], [-1.57, 5.9, 20.46], [-5.92, 8.7, 20.49], [-2.96, 3.57, 20.49], [-1.32, 0.81, 20.53], [-4.28, 5.94, 20.53], [-5.92, 3.42, 20.6], [0.0, 3.42, 20.6], [-5.93, 6.84, 21.85], [-0.01, 6.85, 21.83], [-8.88, 5.13, 23.17], [-2.96, 5.12, 23.01], [1.23, 2.5, 23.05], [-1.77, 7.59, 23.03], [-5.71, 4.97, 23.11], [0.1, 4.97, 23.02], [-1.5, 2.79, 23.12], [-4.45, 7.97, 23.13], [-0.0, 3.43, 24.26], [-2.98, 8.54, 24.29], [1.45, 4.11, 25.19], [-4.35, 3.82, 25.29], [-0.16, 1.88, 25.25], [-3.31, 6.9, 25.26], [-1.29, 4.45, 25.28], [-7.06, 4.45, 25.3], [-6.1, 6.93, 25.36], [0.18, 6.72, 25.28], [-3.01, 5.1, 26.44], [-3.01, 8.51, 48.47], [-3.99, 3.38, 47.07], [-2.02, 6.8, 45.67], [-3.0, 8.52, 42.76], [-3.99, 3.38, 41.36], [-2.01, 6.8, 39.95], [-3.0, 8.52, 37.03], [-3.99, 3.38, 35.63], [-2.01, 6.8, 34.23], [-3.01, 8.53, 31.31], [-3.97, 3.4, 29.96], [-1.99, 6.84, 28.52], [2.92, 5.09, 48.47], [-6.95, 5.1, 47.07], [-4.98, 8.51, 45.67], [2.93, 5.09, 42.76], [-6.95, 5.09, 41.36], [-4.97, 8.52, 39.95], [2.93, 5.09, 37.03], [-6.95, 5.09, 35.63], [-4.97, 8.52, 34.23], [2.91, 5.08, 31.31], [-6.99, 5.1, 29.9], [-4.98, 8.52, 28.47], [-5.97, 6.8, 48.47], [-3.99, 6.81, 47.07], [-4.98, 5.09, 45.67], [-5.96, 6.81, 42.76], [-3.99, 6.8, 41.36], [-4.97, 5.09, 39.95], [-5.96, 6.81, 37.03], [-3.99, 6.8, 35.63], [-4.97, 5.09, 34.23], [-5.98, 6.81, 31.31], [-4.01, 6.83, 29.93], [-5.0, 5.1, 28.51], [-0.04, 6.8, 48.47], [-1.02, 1.67, 47.07], [0.94, 5.09, 45.67], [-0.04, 6.81, 42.76], [-1.02, 1.67, 41.36], [0.95, 5.09, 39.95], [-0.04, 6.81, 37.03], [-1.02, 1.67, 35.63], [0.95, 5.09, 34.23], [-0.03, 6.81, 31.32], [-1.0, 1.64, 29.91], [0.95, 5.09, 28.48], [-0.04, 3.38, 48.47], [1.94, 3.38, 47.07], [0.94, 1.67, 45.67], [-0.04, 3.38, 42.76], [1.94, 3.38, 41.36], [0.95, 1.67, 39.95], [-0.04, 3.38, 37.03], [1.94, 3.38, 35.63], [0.95, 1.67, 34.23], [-0.03, 3.37, 31.3], [1.93, 3.37, 29.88], [0.93, 1.67, 28.47], [-3.01, 5.09, 48.47], [-1.02, 5.1, 47.07], [-2.02, 3.38, 45.67], [-3.0, 5.09, 42.76], [-1.02, 5.09, 41.36], [-2.01, 3.38, 39.95], [-3.0, 5.09, 37.03], [-1.02, 5.09, 35.63], [-2.01, 3.38, 34.23], [-3.0, 5.11, 31.32], [-0.99, 5.1, 29.93], [-2.01, 3.37, 28.51]], "relaxed_positions_A": [[-2.92, 1.75, 7.53], [-3.12, 5.25, 8.79], [-8.71, 5.05, 8.68], [-1.65, 7.59, 8.57], [1.18, 2.42, 8.61], [0.35, 5.07, 8.56], [-5.77, 4.98, 8.68], [-4.4, 7.85, 8.74], [-1.5, 3.02, 8.45], [-5.93, 3.43, 9.67], [0.03, 3.43, 9.61], [-4.45, 4.07, 10.81], [1.44, 4.05, 10.77], [-3.02, 6.99, 10.86], [-0.24, 1.87, 10.73], [-7.19, 4.33, 10.86], [-1.27, 4.37, 10.76], [-0.03, 6.85, 11.0], [-5.9, 6.84, 10.84], [-2.95, 5.13, 12.15], [-0.01, 0.01, 12.13], [-5.92, 3.43, 13.34], [0.0, 3.43, 13.34], [-4.61, 6.04, 13.41], [1.32, 6.04, 13.41], [-2.96, 3.28, 13.44], [-5.92, 8.42, 13.44], [-7.32, 6.09, 13.47], [-1.4, 6.09, 13.47], [-5.92, 6.85, 14.55], [-2.96, 1.71, 14.55], [-4.53, 7.61, 15.63], [-1.57, 2.48, 15.63], [-5.92, 5.28, 15.66], [0.0, 5.28, 15.66], [-7.24, 7.65, 15.69], [-4.28, 2.52, 15.69], [-2.96, 5.14, 15.76], [0.0, 0.0, 15.76], [-5.92, 3.42, 16.97], [0.0, 3.42, 16.97], [-5.92, 6.85, 18.18], [-2.96, 1.71, 18.18], [-4.61, 9.46, 18.25], [-1.64, 4.33, 18.25], [-2.96, 6.7, 18.28], [0.0, 1.57, 18.28], [1.57, 4.37, 18.31], [-4.36, 4.37, 18.31], [0.0, 0.0, 19.39], [-2.96, 5.13, 19.39], [-7.49, 5.9, 20.46], [-1.57, 5.9, 20.46], [-5.92, 8.7, 20.49], [-2.96, 3.57, 20.49], [-1.32, 0.81, 20.53], [-4.28, 5.94, 20.53], [-5.92, 3.42, 20.6], [0.0, 3.42, 20.6], [-5.92, 6.84, 21.82], [-0.01, 6.85, 21.8], [-8.88, 5.14, 23.1], [-2.95, 5.12, 22.96], [1.27, 2.53, 23.07], [-1.74, 7.62, 23.07], [-5.73, 4.98, 23.15], [0.08, 4.98, 23.05], [-1.46, 2.76, 23.13], [-4.42, 7.95, 23.13], [0.01, 3.42, 24.28], [-2.99, 8.55, 24.31], [1.45, 4.14, 25.2], [-4.37, 3.86, 25.31], [-0.13, 1.88, 25.27], [-3.27, 6.91, 25.28], [-1.3, 4.42, 25.29], [-7.1, 4.42, 25.32], [-6.09, 6.94, 25.35], [0.18, 6.73, 25.26], [-3.0, 5.1, 26.45], [-3.01, 8.52, 48.49], [-3.99, 3.39, 47.09], [-2.02, 6.81, 45.69], [-3.0, 8.52, 42.78], [-3.99, 3.39, 41.38], [-2.01, 6.81, 39.97], [-3.0, 8.52, 37.05], [-3.99, 3.39, 35.65], [-2.01, 6.81, 34.25], [-3.02, 8.53, 31.33], [-3.99, 3.39, 29.99], [-1.99, 6.83, 28.54], [2.92, 5.1, 48.49], [-6.95, 5.1, 47.09], [-4.98, 8.52, 45.69], [2.92, 5.1, 42.78], [-6.95, 5.1, 41.38], [-4.98, 8.52, 39.97], [2.92, 5.1, 37.05], [-6.95, 5.1, 35.65], [-4.98, 8.52, 34.25], [2.91, 5.08, 31.31], [-6.99, 5.1, 29.91], [-4.98, 8.5, 28.48], [-5.97, 6.81, 48.49], [-3.99, 6.81, 47.09], [-4.98, 5.1, 45.69], [-5.96, 6.81, 42.78], [-3.99, 6.81, 41.38], [-4.98, 5.1, 39.97], [-5.96, 6.81, 37.05], [-3.99, 6.81, 35.65], [-4.98, 5.1, 34.25], [-5.98, 6.81, 31.31], [-4.02, 6.83, 29.95], [-5.0, 5.1, 28.52], [-0.04, 6.81, 48.49], [-1.03, 1.68, 47.09], [0.94, 5.1, 45.69], [-0.04, 6.81, 42.78], [-1.03, 1.68, 41.38], [0.95, 5.1, 39.97], [-0.04, 6.81, 37.05], [-1.03, 1.68, 35.65], [0.95, 5.1, 34.25], [-0.03, 6.8, 31.34], [-1.01, 1.64, 29.92], [0.93, 5.09, 28.49], [-0.04, 3.39, 48.49], [1.94, 3.39, 47.09], [0.94, 1.68, 45.69], [-0.04, 3.39, 42.78], [1.94, 3.39, 41.38], [0.95, 1.68, 39.97], [-0.04, 3.39, 37.05], [1.94, 3.39, 35.65], [0.95, 1.68, 34.25], [-0.03, 3.37, 31.31], [1.92, 3.37, 29.88], [0.93, 1.66, 28.48], [-3.01, 5.1, 48.49], [-1.03, 5.1, 47.09], [-2.02, 3.39, 45.69], [-3.0, 5.1, 42.78], [-1.03, 5.1, 41.38], [-2.01, 3.39, 39.97], [-3.0, 5.1, 37.05], [-1.03, 5.1, 35.65], [-2.01, 3.39, 34.25], [-3.0, 5.11, 31.33], [-1.0, 5.09, 29.95], [-2.02, 3.36, 28.53]], "largest_force_eV_per_A": 0.06}, "notes_on_the_results": {"warnings": ["Ba₂CaWO₆'s bare levels, and so the dipole, are those of its partly filled plane, and may be far from a real surface's. So may the line-up, where the crystals hardly bond."]}, "run_times": ["structure search with the learned potential PET-MAD and D3 (152 atoms): 287 s on 16 vCPUs (Intel Xeon).", "r²SCAN+rVV10 potentials and edges of a bulk crystal in our DFT code, 2 runs (3 to 10 atoms): 9 to 16 s each on 16 vCPUs (Intel Xeon).", "HSE06 band edges of a bulk crystal in our DFT code, 2 runs (3 to 10 atoms): 11 to 12 s each on 16 vCPUs (AMD EPYC, Intel Xeon).", "r²SCAN+rVV10 relaxation of a slab in our DFT code, 3 runs (72 to 152 atoms): 32 to 1,007 s each on 16 vCPUs (AMD EPYC, Intel Xeon).", "r²SCAN+rVV10 single point of a slab in our DFT code, 3 runs (72 to 152 atoms): 30 to 224 s each on 16 vCPUs (Intel Xeon)."]}